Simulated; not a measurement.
{"series": "added HX (0.6 per nm², or 1 for each (1×1) cell of the unreconstructed face), on hydroxylated bixbyite In₂O₃(111), with 3.4 bridging OH per nm²", "what_changes": "the halogen X", "about": "These values are gathered from the members' own records, and the series may have further members that aren't given here. A pair of members is compared in the methods that have both. The methods disagree on it if two put it in opposite orders, each by more than any stated margin, and it's otherwise too close to tell if one is within that margin. Signs are counted likewise. A percentage is null where the mean size is within the margin. Agreement between methods doesn't show that they're right.", "quantities": [{"quantity": "the mean energy of HX(g) → HX(surface, split or whole), in eV", "methods_and_checks": ["r²SCAN+rVV10, on the lowest structures that a search on learned potentials and DFT's relaxations found. A mean or a change counts from the starting surface. RPBE, rev-vdW-DF2 and HSE06 are single points on the r²SCAN+rVV10 structures and lattice, and of those only rev-vdW-DF2 has dispersion. The cell keeps the untreated lattice, so a modified layer can be strained. Energies have no zero-point, thermal or spin–orbit terms, and none is a barrier. These values haven't been checked against measurements."], "members": [{"member": "F", "note": "The added atoms lie on the surface, and break none of its back bonds. Still whole: 0 of the 1 HF.", "r²SCAN+rVV10": -1.62, "RPBE": -0.96, "rev-vdW-DF2": -1.35, "HSE06": -1.38}, {"member": "Cl", "note": "Back bonds broken in the cell: 2 (2 of them to the starting surface's bridging OH, NHₓ or F). Added atoms that lie beneath a neighbour, other than H on N, O or a halogen: 0. Still whole: 0 of the 1 HCl. New bonds among the surface's own atoms: 1 In–O. Formed, and still on the surface: 1 H₂O (1 bonded to an atom of the surface).", "r²SCAN+rVV10": -2.17, "RPBE": -1.39, "rev-vdW-DF2": -1.91, "HSE06": -1.89}], "agreement": {"margin": 0.03, "all methods": {"on_each_member's_sign": {"agree": 2, "disagree": 0}, "on_each_pair's_order": {"agree": 1, "disagree": 0}}, "RPBE against r²SCAN+rVV10": {"on_each_member's_sign": {"agree": 2, "disagree": 0}, "on_each_pair's_order": {"agree": 1, "disagree": 0}, "mean_difference": 0.72, "mean_absolute_difference_as_percent_of_the_mean_size": 38.0, "mean_absolute_difference_in_changes_between_members_as_percent_of_their_mean_size": 21.8}, "rev-vdW-DF2 against r²SCAN+rVV10": {"on_each_member's_sign": {"agree": 2, "disagree": 0}, "on_each_pair's_order": {"agree": 1, "disagree": 0}, "mean_difference": 0.265, "mean_absolute_difference_as_percent_of_the_mean_size": 14.0, "mean_absolute_difference_in_changes_between_members_as_percent_of_their_mean_size": 1.8}, "HSE06 against r²SCAN+rVV10": {"on_each_member's_sign": {"agree": 2, "disagree": 0}, "on_each_pair's_order": {"agree": 1, "disagree": 0}, "mean_difference": 0.26, "mean_absolute_difference_as_percent_of_the_mean_size": 13.7, "mean_absolute_difference_in_changes_between_members_as_percent_of_their_mean_size": 7.3}}}, {"quantity": "the rise of the vacuum level over the slab's inside, in eV", "methods_and_checks": [{"for": ["F"], "about": "r²SCAN+rVV10, on the lowest structures that a search on learned potentials and DFT's relaxations found. A mean or a change counts from the starting surface. RPBE, rev-vdW-DF2 and HSE06 are single points on the r²SCAN+rVV10 structures and lattice, and of those only rev-vdW-DF2 has dispersion. The cell keeps the untreated lattice, so a modified layer can be strained. Energies have no zero-point, thermal or spin–orbit terms, and none is a barrier. These values haven't been checked against measurements."}, {"for": ["Cl"], "about": "r²SCAN+rVV10, on the lowest structures that a search on learned potentials and DFT's relaxations found. A mean or a change counts from the starting surface. RPBE, rev-vdW-DF2 and HSE06 are single points on the r²SCAN+rVV10 structures and lattice, and of those only rev-vdW-DF2 has dispersion. The cell keeps the untreated lattice, so a modified layer can be strained. Energies have no zero-point, thermal or spin–orbit terms, and none is a barrier. These values haven't been checked against measurements. A rebuilt layer's shift of levels depends on the structure that its search ended in, which all the methods share. In 76 such layers a second search moved it by a mean 22% (0.24 eV) in r²SCAN+rVV10, and by up to 2 eV, with a change of sign. It moved 78 plain overlayers' shifts by a mean 4%, and seven of those by 0.05 to 0.5 eV."}], "members": [{"member": "F", "r²SCAN+rVV10": 0.38, "RPBE": 0.37, "rev-vdW-DF2": 0.36, "HSE06": 0.4}, {"member": "Cl", "r²SCAN+rVV10": 0.37, "RPBE": 0.35, "rev-vdW-DF2": 0.35, "HSE06": 0.38}], "agreement": {"margin": 0.03, "all methods": {"on_each_member's_sign": {"agree": 2, "disagree": 0}, "on_each_pair's_order": {"agree": 0, "disagree": 0, "too_close_to_tell": 1}}, "RPBE against r²SCAN+rVV10": {"on_each_member's_sign": {"agree": 2, "disagree": 0}, "on_each_pair's_order": {"agree": 0, "disagree": 0, "too_close_to_tell": 1}, "mean_difference": -0.015, "mean_absolute_difference_as_percent_of_the_mean_size": 4.0, "mean_absolute_difference_in_changes_between_members_as_percent_of_their_mean_size": null}, "rev-vdW-DF2 against r²SCAN+rVV10": {"on_each_member's_sign": {"agree": 2, "disagree": 0}, "on_each_pair's_order": {"agree": 0, "disagree": 0, "too_close_to_tell": 1}, "mean_difference": -0.02, "mean_absolute_difference_as_percent_of_the_mean_size": 5.3, "mean_absolute_difference_in_changes_between_members_as_percent_of_their_mean_size": null}, "HSE06 against r²SCAN+rVV10": {"on_each_member's_sign": {"agree": 2, "disagree": 0}, "on_each_pair's_order": {"agree": 0, "disagree": 0, "too_close_to_tell": 1}, "mean_difference": 0.015, "mean_absolute_difference_as_percent_of_the_mean_size": 4.0, "mean_absolute_difference_in_changes_between_members_as_percent_of_their_mean_size": null}}}, {"quantity": "the energy to take off H₂O(g), in eV", "methods_and_checks": ["r²SCAN+rVV10. Each value is one local removal from the lowest structure that a search found, with ligands from within 5 Å. What stays behind was only relaxed, so a value is an upper bound, and can jump by several eV between members with the atom that was within reach and how well its hole heals. All the methods share those structures, so their agreement doesn't make such a jump a trend in etching. None has been checked against a measurement. RPBE, rev-vdW-DF2 and HSE06 are single points on the r²SCAN+rVV10 structures and lattice, and of those only rev-vdW-DF2 has dispersion. The cell keeps the untreated lattice, so a modified layer can be strained. Energies have no zero-point, thermal or spin–orbit terms, and none is a barrier."], "members": [{"member": "F", "note": "Bonds cut: 2 In–O and 1 O–H. It had 1 of its 2 ligands, and took 1 from other atoms. With the rest in its lowest known form it would be 1.21 eV in r²SCAN+rVV10.", "r²SCAN+rVV10": 1.54, "RPBE": 0.86, "rev-vdW-DF2": 1.29, "HSE06": 1.21}, {"member": "Cl", "note": "Bonds cut: 1 In–O. It had 2 of its 2 ligands already.", "r²SCAN+rVV10": 1.22, "RPBE": 0.57, "rev-vdW-DF2": 1.04, "HSE06": 0.93}], "agreement": {"margin": 0.03, "all methods": {"on_each_member's_sign": {"agree": 2, "disagree": 0}, "on_each_pair's_order": {"agree": 1, "disagree": 0}}, "RPBE against r²SCAN+rVV10": {"on_each_member's_sign": {"agree": 2, "disagree": 0}, "on_each_pair's_order": {"agree": 1, "disagree": 0}, "mean_difference": -0.665, "mean_absolute_difference_as_percent_of_the_mean_size": 48.2, "mean_absolute_difference_in_changes_between_members_as_percent_of_their_mean_size": 9.4}, "rev-vdW-DF2 against r²SCAN+rVV10": {"on_each_member's_sign": {"agree": 2, "disagree": 0}, "on_each_pair's_order": {"agree": 1, "disagree": 0}, "mean_difference": -0.215, "mean_absolute_difference_as_percent_of_the_mean_size": 15.6, "mean_absolute_difference_in_changes_between_members_as_percent_of_their_mean_size": 21.9}, "HSE06 against r²SCAN+rVV10": {"on_each_member's_sign": {"agree": 2, "disagree": 0}, "on_each_pair's_order": {"agree": 1, "disagree": 0}, "mean_difference": -0.31, "mean_absolute_difference_as_percent_of_the_mean_size": 22.5, "mean_absolute_difference_in_changes_between_members_as_percent_of_their_mean_size": 12.5}}}]}